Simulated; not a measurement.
{"capacitor": "A film of wurtzite GaN (0001), 8 cation planes thick, at the polar bulk's lattice, between N-ended TaN(111) electrodes", "model": "It's a periodic stack at 0 K, which starts as one domain with abrupt, coherent interfaces, though the search may move their outermost anions. One slab of the electrode joins the film's top to the next image's bottom, which shorts the capacitor. The cell's area is 8.8 Å², each plane has 1 of the film's cations, and the electrodes are strained onto it. Unless a change is named, the film starts stoichiometric, in whole bilayers. Polarisation is counted from the flat, layered form's, so it points to the metal-polar face.", "method": "Plane-wave PAW DFT in VASP 6.6.1 at 520 eV, with 16 irreducible k-points, Gaussian smearing of 0.15 eV and no spin. For each face the learned potential PET-MAD proposed structures, from a basin-hopping search of the registry and the outermost atoms' places, at one orientation of the electrode. Where it found several low ones, they were ranked by three DFT steps each, in a film of 6 cation planes whose middle was held as in the bulk. The whole stack's atoms and its third cell vector were then relaxed in r²SCAN+rVV10, with PET-MAD proposing the steps. Every other method is a single point on that structure. A barrier is the distance from the Fermi level to the film's band edge, extrapolated to its outermost cations along the straight line of the electrostatic potential at its middle's atoms, whose slope is the field. In a polar (001) fluorite that line is fitted with a tail from each face, which falls to 31% a plane, so its field is the one that the middle would have without the faces' distortions. r²SCAN+rVV10's edges are those of a crystal that repeats the film's middle, on a Γ-centred mesh and without spin–orbit coupling. Each other method's edges are those, moved by its difference from r²SCAN+rVV10 in the bulk. r²SCAN+rVV10, PBEsol, LDA and RPBE, whose gaps are too small, are each self-consistent in the whole stack. The values with HSE06's edges keep r²SCAN+rVV10's potential and Fermi level in the stack. Here HSE06 is also self-consistent in the whole stack, electrode included, on a coarser mesh of 5 irreducible k-points. Its difference from r²SCAN+rVV10 on that mesh is added to r²SCAN+rVV10's values on the usual one. A hybrid isn't reliable in metals, so neither HSE06 value is a reference for the other. As a second code, Quantum ESPRESSO 7.5 repeats PBEsol on the same structure and k-points, with PseudoDojo's norm-conserving pseudopotentials at 84 Ry.", "known_errors": "These ideal interfaces miss our marks against measured ones, which are rough, oxidised and full of defects. Our 52 barriers with HSE06's edges are a mean of 0.6 eV (28%) off, counting three that we couldn't calculate as wholly wrong, and their changes between electrodes 0.47 eV (94%), with 71% of signs right. In GaN the Fermi level always came out too near the valence band, by up to 1.2 eV. In our own tests, HSE06 in the whole stack differed from its edges alone by a mean of 0.15 eV, and by up to 0.7 (25%). An electrode twice as thick moved two stacks' barriers by up to 0.07 eV (3%), and Quantum ESPRESSO matched VASP's PBEsol barriers to a mean of 0.01 eV (under 1%). Faces of nearly the same energy can have very different barriers, and the search can miss a lower one. Between HfO₂, Hf₀.₅Zr₀.₅O₂ and ZrO₂ on one electrode, beyond the usual shift between those films, 30% of the barriers differed by over 0.25 eV (14% of their mean), and the worst by 2.5 eV, which can reverse the change on switching. So such a difference may come from the face that was found, and not from the film or electrode.", "numerical_checks": "The relaxation took 4 DFT points, and left a largest force of 0.020 eV/Å. A single point with spin ended with no moment over 0.05 µB. A finer k-mesh moves PBEsol's barriers by up to 0.043 eV (2.3% of its gap), and the voltage across the film from -0.280 to -0.303 V (by 8%).", "the_film's_bulk": {"lattice": "stress-free", "atoms_in_its_cell": 4, "that_cell's_r²SCAN+rVV10_edges_A": [3.181, 3.181, 5.181], "angles_deg": [90.0, 90.0, 120.0], "gaps_eV": {"r²SCAN+rVV10": 2.32, "PBEsol": 1.91, "LDA": 1.96, "RPBE": 2.01, "TASK": 3.0, "HSE06": 3.25}, "the_polar_phase's_r²SCAN+rVV10_polarisation_across_the_film_uC_per_cm2": 133.9, "its_PBEsol_optical_permittivity": 5.9}, "the_electrodes": {"crystal": "rock-salt TaN", "face": "N-ended TaN(111)", "r²SCAN+rVV10_bulk_a_b_c_A": [4.387, 4.387, 4.387], "principal_strains_to_fit_the_film_percent": [2.5, 2.5], "atomic_planes": 7, "atoms_in_its_first_plane": {"N": 1}}, "outcome_polarised_upwards": "It stays polar, with 99% of the bulk's polarisation across its middle.", "barriers_at_the_bottom_and_top_eV": {"HSE06's edges on r²SCAN+rVV10's line-up": {"for_electrons": [1.53, 1.21], "for_holes": [1.73, 2.06]}, "r²SCAN+rVV10": {"for_electrons": [1.16, 0.84], "for_holes": [1.17, 1.49]}, "PBEsol": {"for_electrons": [0.93, 0.65], "for_holes": [0.99, 1.27]}, "LDA": {"for_electrons": [1.01, 0.72], "for_holes": [0.97, 1.26]}, "RPBE": {"for_electrons": [0.97, 0.7], "for_holes": [1.05, 1.33]}, "HSE06 in the whole stack": {"for_electrons": [1.77, 1.27], "for_holes": [1.5, 1.99]}, "PBEsol in Quantum ESPRESSO": {"for_electrons": [0.94, 0.65], "for_holes": [1.0, 1.3]}}, "upward_field_in_the_film_MV_per_cm": {"r²SCAN+rVV10": -1.8, "PBEsol": -1.5, "LDA": -1.6, "RPBE": -1.5, "HSE06 in the whole stack": -2.7, "PBEsol in Quantum ESPRESSO": -1.6}, "barriers_on_the_coarser_mesh_eV": {"r²SCAN+rVV10": {"for_electrons": [1.1, 0.79], "for_holes": [1.24, 1.54]}, "HSE06": {"for_electrons": [1.7, 1.23], "for_holes": [1.56, 2.04]}}, "notes_on_the_results": {"doubts": ["In this stack, the bottom electrode's planes 1 and 2, counted from the film, slid over the next by up to 1.8 Å, out of its crystal's stacking."]}, "run_times": ["search for an interface's structure with the learned potential PET-MAD, 2 runs (15 atoms): 57 to 117 s each on 32 vCPUs (AMD EPYC, Intel Xeon).", "first relaxation of a capacitor with the learned potential PET-MAD, 5 runs (19 to 23 atoms): 10 to 17 s each on 8 vCPUs (AMD EPYC).", "PBEsol single points of a capacitor, and of a crystal that repeats its film's middle, in Quantum ESPRESSO (23 atoms): 195 s on 32 vCPUs (AMD EPYC)."]}